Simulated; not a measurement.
{"title": "Ordered monolayers of R–NH₂ (R = octadecyl) on bare Co(0001)", "method": "Plane-wave PAW DFT in VASP 6.6.1, at 0 K with no vibrations. rev-vdW-DF2 relaxed the structures, and r²SCAN+rVV10, optB88-vdW and BEEF-vdW are single points on those. The three vdW-DFs use VASP's recommended PAW datasets at 500 eV, and r²SCAN+rVV10 harder ones at 600 eV. The single points have real-space projectors, a dipole correction and on a metal a finer mesh of k-points than the relaxations. Smearing is Gaussian, of 0.15 eV on a metal and otherwise 0.03, and energies are extrapolated to none. At each density, rigid molecules with extended chains were packed from random starts, the learned potential PET-MAD-S with D3 relaxed and varied the best of those, and DFT relaxed the lowest few. The free molecule is the lowest of up to four conformers, with its chain extended. The face is a ferromagnet, with collinear spins.", "known_errors": "This kind of calculation missed our marks against measured monolayers, each of which was compared at its measured density, or else at the one with the lowest energy per molecule. For 33 layers the change of work function was off by 0.5 to 0.6 eV (69 to 87%, by the functional), mostly too negative, which is about as poor as guessing one value. Only 8 of those were measured from a clean face, and there rev-vdW-DF2 was off by 0.4 eV (56%). The tilts of 22 were off by 23° (109%), mostly too large. The thicknesses of 13 were off by 18%, and the densities of 18 by 19%, both mostly too small. The energies are unchecked. A second, harder search of 55 random layers found a packing over 0.1 eV lower for 3 of them, by up to 0.3 eV (16%). It moved their changes of work function, which depend strongly on the packing, by about 0.14 eV (12%) on average, and by up to 1.6 eV. Finer k-points moved 16 layers' energies by at most 0.02 eV (0.3% on average). The layer is a perfect crystal with at most three molecules in its cell, on a flat face. So small a cell can space the heads unevenly, which overstates a layer's crowding. A real layer has disordered chains, domains and pinholes, and may rebuild the face, as thiolates do on Cu, Ag and Au by binding adatoms. The search started from the stated form of the head, with acidic protons free to move, so another form may be lower. No barrier to forming the layer, or to its falling apart, was calculated. The energies leave out the entropy that a gas loses on binding, and any solvent, so they don't by themselves say which density forms. ", "face": {"name": "bare Co(0001)", "made": "The slab was cut from the bulk crystal, with 4 atomic layers. The lowest 2 are held at the bulk's places. It keeps the lattice constants of r²SCAN+rVV10, and was relaxed again in each layer's own cell."}, "molecule": {"formula": "C₁₈H₃₉N", "smiles": "NCCCCCCCCCCCCCCCCCC", "R": "octadecyl"}, "equation": "R–NH₂ → RNH₂*", "notation": "* marks what is on the face, and a negative energy is downhill from the clean face and the gas. A tilt is from the face's normal, and the thickness runs from the clean face's highest atom to each molecule's highest, both other than H, and is averaged over the cell's molecules. The change of work function is that of the vacuum level over the face, against that under the slab. The change of moment is the whole cell's spin less the clean slab's, and is uncertain by about 0.2 μB, a third of a thiolate's.", "layers": [{"molecules_per_nm²": 5.44, "area_per_molecule_Å²": 18.4, "molecules_in_the_cell": 2, "k_points": "5×10, and 4×7 in r²SCAN+rVV10", "energy_of_the_equation_per_molecule_eV": {"rev-vdW-DF2": -2.15, "r²SCAN+rVV10": -2.21, "optB88-vdW": -2.8, "BEEF-vdW": -1.48}, "energy_per_area_in_rev-vdW-DF2_eV_per_nm²": -11.7, "change_of_work_function_eV": {"rev-vdW-DF2": -3.24, "r²SCAN+rVV10": -3.31, "optB88-vdW": -3.19, "BEEF-vdW": -3.15}, "change_of_moment_per_molecule_μB": {"rev-vdW-DF2": -0.2, "r²SCAN+rVV10": 0.0, "optB88-vdW": -0.2, "BEEF-vdW": -0.2}, "work_function_of_the_clean_slab_eV": {"rev-vdW-DF2": 5.23, "r²SCAN+rVV10": 5.12, "optB88-vdW": 5.24, "BEEF-vdW": 5.14}, "tilt_of_each_tail_degrees": [20, 21], "thickness_Å": 23.8, "gauche_bonds_within_the_cell's_tails": 0, "each_molecule's_bonds_to_the_face_Å": ["N–Co 2.12", "N–Co 2.18"], "packings_relaxed_with_the_potential": 80, "DFT's_other_packings_above_it_eV_per_molecule": [0.0, 0.11]}, {"molecules_per_nm²": 4.76, "area_per_molecule_Å²": 21.0, "molecules_in_the_cell": 1, "k_points": "8×10, and 6×7 in r²SCAN+rVV10", "energy_of_the_equation_per_molecule_eV": {"rev-vdW-DF2": -2.21, "r²SCAN+rVV10": -2.26, "optB88-vdW": -2.84, "BEEF-vdW": -1.52}, "energy_per_area_in_rev-vdW-DF2_eV_per_nm²": -10.5, "change_of_work_function_eV": {"rev-vdW-DF2": -2.97, "r²SCAN+rVV10": -3.06, "optB88-vdW": -2.95, "BEEF-vdW": -2.88}, "change_of_moment_per_molecule_μB": {"rev-vdW-DF2": -0.3, "r²SCAN+rVV10": 0.0, "optB88-vdW": -0.3, "BEEF-vdW": -0.3}, "work_function_of_the_clean_slab_eV": {"rev-vdW-DF2": 5.23, "r²SCAN+rVV10": 5.12, "optB88-vdW": 5.25, "BEEF-vdW": 5.14}, "tilt_of_each_tail_degrees": [35], "thickness_Å": 21.3, "gauche_bonds_within_the_cell's_tails": 0, "each_molecule's_bonds_to_the_face_Å": ["N–Co 2.13"], "packings_relaxed_with_the_potential": 68, "DFT's_other_packings_above_it_eV_per_molecule": [0.02, 0.02]}, {"molecules_per_nm²": 3.81, "area_per_molecule_Å²": 26.3, "molecules_in_the_cell": 1, "k_points": "7×10, and 5×7 in r²SCAN+rVV10", "energy_of_the_equation_per_molecule_eV": {"rev-vdW-DF2": -2.21, "r²SCAN+rVV10": -2.37, "optB88-vdW": -2.84, "BEEF-vdW": -1.18}, "energy_per_area_in_rev-vdW-DF2_eV_per_nm²": -8.4, "change_of_work_function_eV": {"rev-vdW-DF2": -2.58, "r²SCAN+rVV10": -2.66, "optB88-vdW": -2.57, "BEEF-vdW": -2.51}, "change_of_moment_per_molecule_μB": {"rev-vdW-DF2": -0.2, "r²SCAN+rVV10": -0.1, "optB88-vdW": -0.3, "BEEF-vdW": -0.2}, "work_function_of_the_clean_slab_eV": {"rev-vdW-DF2": 5.22, "r²SCAN+rVV10": 5.11, "optB88-vdW": 5.24, "BEEF-vdW": 5.13}, "tilt_of_each_tail_degrees": [52], "thickness_Å": 16.2, "gauche_bonds_within_the_cell's_tails": 0, "each_molecule's_bonds_to_the_face_Å": ["N–Co 2.12"], "packings_relaxed_with_the_potential": 73, "DFT's_other_packings_above_it_eV_per_molecule": [0.01, 0.01]}], "between_the_densities": {"molecules_per_nm²_with_the_lowest_energy_per_molecule": {"rev-vdW-DF2": 4.76, "r²SCAN+rVV10": 3.81, "optB88-vdW": 4.76, "BEEF-vdW": 4.76}, "one_density_is_within_0.05_eV_of_the_lowest_in_every_method": false, "energy_of_each_added_molecule_eV": {"from 3.81 to 4.76 per nm²": {"rev-vdW-DF2": -2.2, "r²SCAN+rVV10": -1.8, "optB88-vdW": -2.8, "BEEF-vdW": -2.9}, "from 4.76 to 5.44 per nm²": {"rev-vdW-DF2": -1.7, "r²SCAN+rVV10": -1.9, "optB88-vdW": -2.5, "BEEF-vdW": -1.2}}, "note": "An added molecule's energy is a small difference between two layers, which magnifies their errors several times."}, "structure_of_one_layer": {"molecules_per_nm²": 4.76, "cell_Å": [[-4.927, 0.0, 0.0], [0.0, -4.267, 0.0], [0.0, 0.0, 48.0]], "atoms_Å": ["Co -3.69 -0.71 1.00 held", "Co -2.46 -1.42 3.00 held", "Co -3.71 -0.72 5.05", "Co -2.47 -1.43 6.94", "Co -1.23 -0.71 1.00 held", "Co 0.00 -1.42 3.00 held", "Co -1.21 -0.72 5.05", "Co 0.00 -1.42 7.12", "Co -2.46 -2.84 1.00 held", "Co -1.23 -3.56 3.00 held", "Co -2.46 -2.85 5.01", "Co -1.25 -3.56 6.94", "Co 0.00 -2.84 1.00 held", "Co -3.69 -3.56 3.00 held", "Co 0.00 -2.82 5.05", "Co -3.68 -3.56 6.95", "N -5.07 -1.49 9.24", "C -3.88 -1.77 10.06", "C -4.16 -2.25 11.48", "C -2.88 -2.61 12.23", "C -3.11 -3.20 13.62", "C -1.81 -3.56 14.34", "C -2.03 -4.17 15.73", "C -0.72 -4.52 16.44", "C -0.92 -5.13 17.82", "C 0.39 -5.47 18.53", "C 0.20 -6.09 19.91", "C 1.51 -6.44 20.62", "C 1.31 -7.06 22.00", "C 2.62 -7.40 22.71", "C 2.43 -8.03 24.09", "C 3.74 -8.36 24.79", "C 3.56 -8.97 26.18", "C 4.88 -9.31 26.88", "C 4.69 -9.91 28.27", "H -5.54 -0.62 9.52", "H -5.76 -2.25 9.33", "H -3.26 -0.85 10.07", "H -3.29 -2.53 9.52", "H -4.74 -1.49 12.05", "H -4.81 -3.15 11.43", "H -2.24 -1.70 12.32", "H -2.30 -3.33 11.62", "H -3.74 -4.10 13.53", "H -3.69 -2.48 14.24", "H -1.19 -2.65 14.44", "H -1.23 -4.26 13.72", "H -2.65 -5.08 15.64", "H -2.61 -3.47 16.36", "H -0.10 -3.60 16.53", "H -0.13 -5.22 15.81", "H -1.50 -4.44 18.46", "H -1.53 -6.05 17.74", "H 0.98 -6.17 17.90", "H 1.01 -4.56 18.62", "H -0.39 -5.40 20.55", "H -0.42 -7.01 19.82", "H 2.10 -7.13 19.99", "H 2.12 -5.52 20.72", "H 0.69 -7.98 21.91", "H 0.72 -6.37 22.64", "H 3.23 -6.49 22.80", "H 3.21 -8.10 22.08", "H 1.81 -8.94 24.00", "H 1.84 -7.33 24.73", "H 4.32 -9.06 24.16", "H 4.36 -7.45 24.87", "H 2.95 -9.89 26.10", "H 2.98 -8.28 26.82", "H 5.45 -10.01 26.24", "H 5.50 -8.40 26.94", "H 4.08 -10.82 28.23", "H 4.17 -9.20 28.94", "H 5.65 -10.17 28.74"]}, "run_times": ["rev-vdW-DF2 relaxation of a molecule in VASP, with the learned potential PET-MAD-S choosing the steps, 2 runs (58 atoms): 467 to 495 s each on 32 vCPUs (AMD EPYC).", "single points of a molecule in VASP, in rev-vdW-DF2, optB88-vdW, BEEF-vdW (58 atoms): 461 s on 32 vCPUs (AMD EPYC).", "single points of a molecule in VASP, in r²SCAN+rVV10 (58 atoms): 605 s on 32 vCPUs (AMD EPYC).", "search over packings with the learned potential PET-MAD-S and D3 (144 atoms): 1,294 s on 32 vCPUs (AMD EPYC).", "rev-vdW-DF2 relaxation in VASP, with the learned potential PET-MAD-S choosing the steps, 9 runs (74 to 144 atoms): 5,352 to 21,410 s each on 32 vCPUs (AMD EPYC, Intel Xeon).", "rev-vdW-DF2 relaxation in VASP, with the learned potential PET-MAD-S choosing the steps, 7 runs (16 to 28 atoms): 1,924 to 11,670 s each on 16 vCPUs (AMD EPYC).", "single points in VASP, in rev-vdW-DF2, optB88-vdW, BEEF-vdW, with spin, 8 runs (16 to 144 atoms): 1,749 to 18,302 s each on 32 vCPUs (AMD EPYC, Intel Xeon).", "single points in VASP, in r²SCAN+rVV10, with spin, 6 runs (16 to 144 atoms): 3,534 to 29,725 s each on 32 vCPUs (AMD EPYC).", "search over packings with the learned potential PET-MAD-S and D3, 2 runs (74 to 78 atoms): 400 to 420 s each on 16 vCPUs (AMD EPYC)."]}